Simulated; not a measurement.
{"formula": "Ra2Cu2PuS5", "space_group": "C2/m", "property": "a calculation that gave no result", "of": {"calculation": "an absorption spectrum", "settings": {"gap": "HSE06", "wavelength": 589, "thickness": 500}}, "method": {"name": "an absorption spectrum, for the crystal as relaxed in r²SCAN+rVV10", "program": "dft"}, "notes": ["The remaining notes are on the crystal's structure and ground state.", "Nearly all the compounds of Ra from which the hull is built are copies of like elements' compounds, so a missing competing phase is likelier than usual.", "A partly filled 5f shell has several states in r²SCAN, and a calculation can end in one that is up to 0.1 eV per atom above the lowest, with another gap and another ranking of the magnetic orders.", "r²SCAN+rVV10 can choose the wrong magnetic order, or give one to a crystal that really has none."], "caution": "The crystal's structure or ground state is in some doubt; see the notes after the results.", "structure": {"cell": {"a": 13.958, "b": 4.07, "c": 9.326, "beta": 115.66}, "sites": [["Ra", "4i", 0.1797, 0, 0.7006], ["Cu", "4i", 0.4514, 0, 0.7068], ["Pu", "2a", 0, 0, 0], ["S", "2d", 0, 0.5, 0.5], ["S", "4i", 0.1389, 0, 0.3073], ["S", "4i", 0.39, 0, 0.064]], "relaxed_in": "r²SCAN+rVV10", "starting_structure": "a guess, made by putting other elements into another crystal's structure, with its cell estimated from like compounds, by learned potentials and a fit to DFT's volumes"}, "ground_state": {"method": "r²SCAN+rVV10", "program": "dft", "energy_above_hull_meV_per_atom": 0, "magnetic_order": "ferromagnetic"}, "notes_on_the_results": {"notes": ["The electrons settled in another state when the spectrum was calculated.", "The remaining notes are on the crystal's structure and ground state.", "The ground state's moments on plutonium are the spins alone, without the orbital moments that spin–orbit coupling brings. The real moments on plutonium, and their order, may be quite different, or they may vanish.", "In r²SCAN+rVV10, a gap as narrow as this crystal's is often half the real one, or less."]}, "run_times": {"this_calculation": ["r²SCAN+rVV10 single point with independent-particle optics (10 atoms, 432 k-points, 1 k-point for the optics, 35 empty bands, spin-polarised): 3.1 min on 16 vCPUs (Intel Xeon)."]}}